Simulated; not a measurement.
{"material": "P4/nmm SnO(001) on Pbca PdSe₂(001)", "family": "junctions of semiconductors and insulators", "design": {"substrate": "PdSe2", "film": "SnO", "fit": 1}, "method": "One abrupt interface between two stoichiometric slabs in vacuum, at 0 K, with the film strained to the substrate. Indices are on the axes of each space group's standard setting. Each crystal was relaxed beforehand in r²SCAN+rVV10 in VASP. The learned potential PET-MAD ranked its faces and endings, and with D3 chose the arrangement, and but for magnetic metals and some other magnets set the film's thinning and inner displacements and each slab's far face, which DFT holds as they are. r²SCAN+rVV10 in our DFT code (PAW, 480 eV, dipole correction) relaxed up to 6 Å on each side of the interface, and the same atoms of each slab alone, for up to three pairs of endings. The values are those of the pair with the highest work of separation less the cost of its two cuts, which is the potential's less what the bare slabs gain in DFT. Band edges are those of the unstrained bulk crystals in HSE06, plus any spin–orbit shift, lined up by the atoms' potentials in each slab's middle, and followed to the interface along any field there. The spin–orbit shifts of PdSe₂ and SnO are HSE06's own, on that build. They're how far the whole zone's edges move, against the mean potential, when the coupling is turned on.", "check_against_measurements": {"summary": "The valence offsets were compared with published measurements on 103 pairs, whatever face was measured, and the conduction offsets on 40, many of them derived from measured gaps. They were 0.91 and 0.93 eV off (root mean square). Half of the valence offsets were within 0.38 eV, but 19 missed by over 1 eV, and the worst by 3.9 eV. Sorted afterwards, those with a face that is said to be made neutral by a partly filled plane, or with a warning of a field, did no better than predicting no change, and those with a gap of over 6 eV were about 1.2 eV off. The work and the dipole are unchecked. About a fifth of the library was added after this comparison: most of its magnets, ordered alloys and semimetals, every crystal of over 24 atoms, and those with Pr, Nd or a noble gas.", "properties": {"valence offset": {"bar": "missed, with a mean error in a change of 0.92 eV, against a bar of 0.35 and 1.76 for predicting no change", "least_change_taken_as_resolved": "0.95 eV"}, "conduction offset": {"bar": "missed, with a mean error in a change of 0.70 eV, against a bar of 0.35 and 1.42 for predicting no change", "least_change_taken_as_resolved": "0.95 eV"}}}, "warnings": ["Nothing tests how far the two crystals would react in time, or whether this interface could be grown. Other faces, endings or oxygen contents can give very different values."], "caution": "Some of these results are doubtful; see the notes after them.", "substrate": {"formula": "PdSe2", "space_group": "Pbca", "lattice_lengths_A": [5.777, 5.901, 7.745], "face": "(001)", "cells_in_the_ending": 1, "outer_planes_before_relaxing": "Se₂, Pd₂ at 0.7 Å, Se₂ at 1.4 Å", "on_the_relaxed_bare_face": "each element's outermost atom lies at a depth of 0.0 Å for Se and 0.8 Å for Pd", "hse06_gap_eV": 0.6, "r2scan_rvv10_gap_without_spin_orbit_coupling_eV": 0.07, "spin_orbit_coupling_included": true, "bare_ionisation_energy_eV": 5.09, "bare_electron_affinity_eV": 4.49}, "film": {"formula": "SnO", "space_group": "P4/nmm", "lattice_lengths_A": [3.797, 3.797, 4.771], "face": "(001)", "cells_in_the_ending": 1, "outer_planes_before_relaxing": "Sn, O₂ at 1.2 Å, Sn at 2.3 Å", "on_the_relaxed_bare_face": "each element's outermost atom lies at a depth of 0.0 Å for Sn and 1.2 Å for O", "note": "The lattice lengths are the unstrained crystal's, and the bare levels the strained film's.", "hse06_gap_eV": 0.24, "r2scan_rvv10_gap_without_spin_orbit_coupling_eV": -0.01, "spin_orbit_coupling_included": true, "bare_ionisation_energy_eV": 4.39, "bare_electron_affinity_eV": 4.15}, "fit": "5 cells of SnO(001) on 2 of PdSe₂(001), with [2-10] along [110], in 68.2 Å² and 172 atoms; the film is strained by −1.7% and −3.8% in the plane and +2.1% along its normal", "values": {"valence_offset_eV": 0.06, "conduction_offset_eV": -0.3, "work_of_separation_J_per_m2": 0.3, "shortest_distance_across_A": 3.52, "interface_dipole_eV": -0.63, "alignment": "between types I and II, as the two valence edges are nearly level"}, "standard_errors": {"valence_offset_eV": 0.2, "conduction_offset_eV": 0.2, "interface_dipole_eV": 0.2}, "definitions": {"valence_offset_eV": "The film's valence edge less the substrate's.", "conduction_offset_eV": "The film's conduction edge less the substrate's.", "work_of_separation_J_per_m2": "The energy to part the interface into two relaxed slabs, with the film still strained.", "shortest_distance_across_A": "The shortest distance between an atom of the substrate and one of the film.", "interface_dipole_eV": "How far joining raises the film's levels against the substrate's, from where a common vacuum level puts them.", "standard_errors": "Rough allowances for tied endings, a field in a slab, charge in r²SCAN's bands or a semimetal's gap on the k-mesh. They aren't statistical, and leave out the method's own error."}, "search": ["the learned potential PET-MAD, with D3's dispersion, relaxed 32 placings, and has a work of separation of 0.26 J/m² for this one", "PdSe₂ ends, before relaxing and in one cell of its face, in Se₂, Pd₂ at 0.7 Å, Se₂ at 1.4 Å", "SnO ends, before relaxing and in one cell of its face, in Sn, O₂ at 1.2 Å, Sn at 2.3 Å"], "other_endings": [], "bonding": "shortest distance across 3.52 Å (Sn–Se, the film's atom first); contacts within 1.17 times their covalent radii and 0.7 Å of both atoms' shortest: none", "structure": {"cell_A": [[5.777, 5.901, 0.0], [-5.777, 5.901, 0.0], [0.0, 0.0, 60.48]], "symbols": "Se Se Pd Pd Se Se Se Se Pd Pd Se Se Se Se Pd Pd Se Se Se Se Pd Pd Se Se Se Se Pd Pd Se Se Se Se Pd Pd Se Se Se Se Pd Pd Se Se Se Se Pd Pd Se Se Se Se Pd Pd Se Se Se Se Pd Pd Se Se Se Se Pd Pd Se Se Se Se Pd Pd Se Se Sn O O Sn Sn O O Sn Sn O O Sn Sn O O Sn Sn O O Sn Sn O O Sn Sn O O Sn Sn O O Sn Sn O O Sn Sn O O Sn Sn O O Sn Sn O O Sn Sn O O Sn Sn O O Sn Sn O O Sn Sn O O Sn Sn O O Sn Sn O O Sn Sn O O Sn Sn O O Sn Sn O O Sn Sn O O Sn Sn O O Sn Sn O O Sn Sn O O Sn", "substrate_atoms": 72, "positions_from_the_learned_potential_A": [[-0.63, 11.13, 7.23], [-2.25, 8.18, 7.23], [-2.86, 5.94, 8.02], [-0.02, 2.99, 8.02], [0.64, 0.72, 8.68], [2.25, 3.67, 8.68], [-2.25, 6.59, 11.04], [-0.64, 9.54, 11.04], [0.0, 0.0, 11.75], [2.89, 2.95, 11.75], [2.24, 5.2, 12.47], [0.65, 2.25, 12.47], [-0.65, 11.1, 14.9], [-2.24, 8.15, 14.9], [-2.89, 5.9, 15.62], [0.0, 2.95, 15.62], [0.65, 0.7, 16.34], [2.24, 3.65, 16.34], [-2.24, 6.6, 18.77], [-0.65, 9.55, 18.77], [0.0, 0.0, 19.49], [2.89, 2.95, 19.49], [2.24, 5.2, 20.21], [0.65, 2.25, 20.21], [-0.65, 11.1, 22.64], [-2.24, 8.15, 22.64], [-2.89, 5.9, 23.37], [0.0, 2.95, 23.37], [0.65, 0.69, 24.07], [2.25, 3.64, 24.08], [-2.22, 6.62, 26.51], [-0.67, 9.53, 26.47], [0.0, 0.01, 27.05], [2.86, 2.97, 27.2], [2.28, 5.23, 27.95], [0.62, 2.24, 27.88], [-0.63, 5.23, 7.23], [3.53, 8.18, 7.23], [2.92, 5.94, 8.02], [-0.02, 8.89, 8.02], [0.64, 6.62, 8.68], [-3.52, 3.67, 8.68], [3.53, 6.59, 11.04], [-0.64, 3.64, 11.04], [0.0, 5.9, 11.75], [2.89, 8.85, 11.75], [-3.53, 5.2, 12.47], [0.65, 8.15, 12.47], [-0.65, 5.2, 14.9], [3.53, 8.15, 14.9], [2.89, 5.9, 15.62], [0.0, 8.85, 15.62], [0.65, 6.6, 16.34], [-3.53, 3.65, 16.34], [3.53, 6.6, 18.77], [-0.65, 3.65, 18.77], [0.0, 5.9, 19.49], [2.89, 8.85, 19.49], [-3.53, 5.2, 20.21], [0.65, 8.15, 20.21], [-0.65, 5.2, 22.64], [3.53, 8.15, 22.64], [2.89, 5.9, 23.37], [0.0, 8.85, 23.37], [0.64, 6.59, 24.08], [-3.53, 3.65, 24.07], [3.51, 6.6, 26.43], [-0.63, 3.68, 26.47], [0.03, 5.92, 27.21], [-2.9, 2.97, 27.09], [-3.58, 5.2, 27.83], [0.67, 8.18, 27.89], [-3.28, 7.7, 53.25], [0.76, 2.39, 52.03], [-3.86, 5.93, 52.07], [0.19, 0.62, 50.86], [-3.27, 7.69, 48.26], [0.77, 2.38, 47.06], [-3.85, 5.92, 47.09], [0.19, 0.61, 45.89], [-3.27, 7.69, 43.39], [0.77, 2.38, 42.19], [-3.85, 5.92, 42.22], [0.19, 0.61, 41.02], [-3.27, 7.69, 38.52], [0.77, 2.38, 37.31], [-3.85, 5.92, 37.35], [0.19, 0.61, 36.15], [-3.3, 7.68, 33.54], [0.75, 2.36, 32.34], [-3.85, 5.91, 32.34], [0.16, 0.59, 31.17], [0.19, 6.52, 53.25], [-1.55, 7.11, 52.03], [-0.39, 4.75, 52.07], [-2.12, 5.34, 50.86], [0.19, 6.51, 48.26], [-1.54, 7.1, 47.06], [-0.38, 4.74, 47.09], [-2.12, 5.33, 45.89], [0.19, 6.51, 43.39], [-1.54, 7.1, 42.19], [-0.38, 4.74, 42.22], [-2.12, 5.33, 41.02], [0.19, 6.51, 38.52], [-1.54, 7.1, 37.31], [-0.38, 4.74, 37.35], [-2.12, 5.33, 36.15], [0.22, 6.57, 33.54], [-1.54, 7.13, 32.38], [-0.35, 4.76, 32.48], [-2.06, 5.34, 31.17], [1.34, 10.06, 53.25], [-0.39, 10.65, 52.03], [0.76, 8.29, 52.07], [-0.97, 8.88, 50.86], [1.35, 10.05, 48.26], [-0.38, 10.64, 47.06], [0.77, 8.28, 47.09], [-0.96, 8.87, 45.89], [1.35, 10.05, 43.39], [-0.38, 10.64, 42.19], [0.77, 8.28, 42.22], [-0.96, 8.87, 41.02], [1.35, 10.05, 38.52], [-0.38, 10.64, 37.31], [0.77, 8.28, 37.35], [-0.96, 8.87, 36.15], [1.35, 10.05, 33.51], [-0.42, 10.65, 32.39], [0.77, 8.32, 32.31], [-1.03, 8.9, 31.17], [-0.97, 2.98, 53.25], [-2.7, 3.57, 52.03], [4.23, 7.11, 52.07], [2.5, 7.7, 50.86], [-0.96, 2.97, 48.26], [-2.69, 3.56, 47.06], [4.24, 7.1, 47.09], [2.5, 7.69, 45.89], [-0.96, 2.97, 43.39], [-2.69, 3.56, 42.19], [4.24, 7.1, 42.22], [2.5, 7.69, 41.02], [-0.96, 2.97, 38.52], [-2.69, 3.56, 37.31], [4.24, 7.1, 37.35], [2.5, 7.69, 36.15], [-0.96, 2.96, 33.57], [-2.66, 3.57, 32.35], [4.23, 7.1, 32.41], [2.53, 7.71, 31.14], [3.65, 5.34, 53.25], [1.92, 5.93, 52.03], [3.07, 3.57, 52.07], [1.34, 4.16, 50.86], [3.66, 5.33, 48.26], [1.93, 5.92, 47.06], [3.08, 3.56, 47.09], [1.35, 4.15, 45.89], [3.66, 5.33, 43.39], [1.93, 5.92, 42.19], [3.08, 3.56, 42.22], [1.35, 4.15, 41.02], [3.66, 5.33, 38.52], [1.93, 5.92, 37.31], [3.08, 3.56, 37.35], [1.35, 4.15, 36.15], [3.64, 5.36, 33.57], [1.93, 5.96, 32.33], [3.03, 3.58, 32.45], [1.33, 4.16, 31.2]], "relaxed_positions_A": [[-0.63, 11.13, 7.23], [-2.25, 8.18, 7.23], [-2.86, 5.94, 8.02], [-0.02, 2.99, 8.02], [0.64, 0.72, 8.68], [2.25, 3.67, 8.68], [-2.25, 6.59, 11.04], [-0.64, 9.54, 11.04], [0.0, 0.0, 11.75], [2.89, 2.95, 11.75], [2.24, 5.2, 12.47], [0.65, 2.25, 12.47], [-0.65, 11.1, 14.9], [-2.24, 8.15, 14.9], [-2.89, 5.9, 15.62], [0.0, 2.95, 15.62], [0.65, 0.7, 16.34], [2.24, 3.65, 16.34], [-2.24, 6.6, 18.77], [-0.65, 9.55, 18.77], [0.0, 0.0, 19.49], [2.89, 2.95, 19.49], [2.24, 5.2, 20.21], [0.65, 2.25, 20.21], [-0.65, 11.1, 22.64], [-2.24, 8.15, 22.64], [-2.89, 5.9, 23.37], [0.0, 2.95, 23.37], [0.65, 0.7, 24.08], [2.24, 3.65, 24.08], [-2.22, 6.64, 26.53], [-0.67, 9.54, 26.47], [0.0, 0.02, 27.06], [2.86, 2.98, 27.22], [2.28, 5.23, 27.98], [0.62, 2.24, 27.9], [-0.63, 5.23, 7.23], [3.53, 8.18, 7.23], [2.92, 5.94, 8.02], [-0.02, 8.89, 8.02], [0.64, 6.62, 8.68], [-3.52, 3.67, 8.68], [3.53, 6.59, 11.04], [-0.64, 3.64, 11.04], [0.0, 5.9, 11.75], [2.89, 8.85, 11.75], [-3.53, 5.2, 12.47], [0.65, 8.15, 12.47], [-0.65, 5.2, 14.9], [3.53, 8.15, 14.9], [2.89, 5.9, 15.62], [0.0, 8.85, 15.62], [0.65, 6.6, 16.34], [-3.53, 3.65, 16.34], [3.53, 6.6, 18.77], [-0.65, 3.65, 18.77], [0.0, 5.9, 19.49], [2.89, 8.85, 19.49], [-3.53, 5.2, 20.21], [0.65, 8.15, 20.21], [-0.65, 5.2, 22.64], [3.53, 8.15, 22.64], [2.89, 5.9, 23.37], [0.0, 8.85, 23.37], [0.64, 6.6, 24.08], [-3.53, 3.65, 24.08], [3.51, 6.61, 26.43], [-0.63, 3.71, 26.49], [0.02, 5.93, 27.25], [-2.89, 2.97, 27.1], [-3.59, 5.19, 27.85], [0.68, 8.19, 27.92], [-3.28, 7.71, 53.17], [0.76, 2.4, 51.95], [-3.86, 5.94, 51.98], [0.18, 0.63, 50.78], [-3.28, 7.7, 48.18], [0.77, 2.39, 46.98], [-3.85, 5.93, 47.01], [0.19, 0.62, 45.81], [-3.28, 7.7, 43.31], [0.77, 2.39, 42.1], [-3.85, 5.93, 42.14], [0.19, 0.62, 40.94], [-3.28, 7.7, 38.44], [0.77, 2.39, 37.23], [-3.85, 5.93, 37.27], [0.19, 0.62, 36.07], [-3.3, 7.68, 33.54], [0.75, 2.36, 32.33], [-3.84, 5.91, 32.35], [0.18, 0.58, 31.16], [0.18, 6.53, 53.17], [-1.55, 7.12, 51.95], [-0.4, 4.76, 51.98], [-2.13, 5.35, 50.78], [0.19, 6.52, 48.18], [-1.54, 7.11, 46.98], [-0.39, 4.75, 47.01], [-2.12, 5.34, 45.81], [0.19, 6.52, 43.31], [-1.54, 7.11, 42.1], [-0.39, 4.75, 42.14], [-2.12, 5.34, 40.94], [0.19, 6.52, 38.44], [-1.54, 7.11, 37.23], [-0.39, 4.75, 37.27], [-2.12, 5.34, 36.07], [0.22, 6.56, 33.54], [-1.54, 7.13, 32.37], [-0.36, 4.75, 32.45], [-2.06, 5.34, 31.18], [1.34, 10.07, 53.17], [-0.4, 10.66, 51.95], [0.76, 8.3, 51.98], [-0.97, 8.89, 50.78], [1.35, 10.06, 48.18], [-0.39, 10.65, 46.98], [0.77, 8.29, 47.01], [-0.97, 8.88, 45.81], [1.35, 10.06, 43.31], [-0.39, 10.65, 42.1], [0.77, 8.29, 42.14], [-0.97, 8.88, 40.94], [1.35, 10.06, 38.44], [-0.39, 10.65, 37.23], [0.77, 8.29, 37.27], [-0.97, 8.88, 36.07], [1.36, 10.04, 33.51], [-0.41, 10.64, 32.37], [0.78, 8.31, 32.31], [-1.01, 8.9, 31.16], [-0.97, 2.99, 53.17], [-2.71, 3.58, 51.95], [4.22, 7.12, 51.98], [2.49, 7.71, 50.78], [-0.97, 2.98, 48.18], [-2.7, 3.57, 46.98], [4.23, 7.11, 47.01], [2.5, 7.7, 45.81], [-0.97, 2.98, 43.31], [-2.7, 3.57, 42.1], [4.23, 7.11, 42.14], [2.5, 7.7, 40.94], [-0.97, 2.98, 38.44], [-2.7, 3.57, 37.23], [4.23, 7.11, 37.27], [2.5, 7.7, 36.07], [-0.97, 2.95, 33.55], [-2.67, 3.56, 32.33], [4.23, 7.1, 32.37], [2.53, 7.7, 31.13], [3.65, 5.35, 53.17], [1.91, 5.94, 51.95], [3.07, 3.58, 51.98], [1.34, 4.17, 50.78], [3.66, 5.34, 48.18], [1.92, 5.93, 46.98], [3.08, 3.57, 47.01], [1.34, 4.16, 45.81], [3.66, 5.34, 43.31], [1.92, 5.93, 42.1], [3.08, 3.57, 42.14], [1.34, 4.16, 40.94], [3.66, 5.34, 38.44], [1.92, 5.93, 37.23], [3.08, 3.57, 37.27], [1.34, 4.16, 36.07], [3.64, 5.35, 33.55], [1.92, 5.95, 32.31], [3.04, 3.57, 32.42], [1.32, 4.16, 31.19]], "largest_force_eV_per_A": 0.043}, "notes_on_the_results": {"warnings": ["r²SCAN all but closes SnO's gap, so its edges are less sure.", "In r²SCAN's narrower gaps the two crystals' bands overlap, so charge that passes between them may make the offsets too small.", "The comparison with measurements had no search of the whole zone, and took every spin–orbit shift from r²SCAN, so it doesn't test how the edges of PdSe₂ and SnO are found here."]}, "run_times": ["structure search with the learned potential PET-MAD and D3 (172 atoms): 227 s on 16 vCPUs (Intel Xeon).", "r²SCAN+rVV10 potentials and edges of a bulk crystal in our DFT code, 2 runs (4 to 12 atoms): 7 s each on 16 vCPUs (AMD EPYC, Intel Xeon).", "HSE06 band edges of a bulk crystal in our DFT code, 2 runs (4 to 12 atoms): 8 to 19 s each on 16 vCPUs (AMD EPYC).", "r²SCAN+rVV10 relaxation of a slab in our DFT code, 3 runs (72 to 172 atoms): 89 to 1,077 s each on 16 vCPUs (Intel Xeon).", "r²SCAN+rVV10 single point of a slab in our DFT code (172 atoms): 547 s on 60 vCPUs (Intel Xeon).", "r²SCAN+rVV10 single point of a slab in our DFT code, 2 runs (72 to 100 atoms): 145 to 195 s each on 16 vCPUs (Intel Xeon).", "HSE06 band edges of PdSe₂, at listed points and over the zone, in our DFT code (12 atoms): 21 s on 16 vCPUs (AMD EPYC).", "HSE06 band edges of PdSe₂ over the zone, without and with spin–orbit coupling, each started from r²SCAN, in our DFT code (12 atoms): 339 s on 16 vCPUs (Intel Xeon).", "HSE06 band edges of SnO, at listed points and over the zone, in our DFT code (4 atoms): 9 s on 16 vCPUs (AMD EPYC).", "HSE06 band edges of SnO over the zone, without and with spin–orbit coupling, each started from r²SCAN, in our DFT code (4 atoms): 87 s on 16 vCPUs (Intel Xeon)."]}